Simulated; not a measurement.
{"reaction": "YCl3 + SiH3N(CH3)2 → Y(N(CH3)2)Cl2 + SiH3Cl", "what": "Exchange of ligands in the gas: Cl on Y changes places with N(CH3)2 on the Si of SiH3N(CH3)2.", "about": "One reaction of two uncharged molecules in the gas. The first is a precursor for atomic layer or chemical vapour deposition, a fragment of one or the product of its earlier exchanges, and the other a co-reactant, etchant, by-product or radical that it may meet. Such reactions run where doses overlap, and are only analogues of those on a surface. The reaction was listed by rule, so the same pair may react faster in another way, and its molecules may never have been made. Each is taken as a monomer, though some, such as BH3 and many of Al's, dimerise. Formulas show which atoms are joined, and no multiple bonds.", "method": {"program": "PySCF 2.15.1, in Gaussian basis sets with density fitting. Elements beyond Kr have scalar-relativistic core potentials, and lighter ones no relativity.", "search": "The learned potential OrbMol-v2 searched each molecule's shapes, conformers and spins. It sought the path from random guesses with the bonds half made, and by drawing the free molecules together, and followed each saddle down on both sides. Isomers of one complex are taken to interconvert freely.", "structures": "The lowest few forms of each molecule and the lowest path's saddles were relaxed in ωB97X-D3(BJ), in def2-TZVP with def2-SVP on C and H. So were that path's intermediates, and the reactants' complex and the deepest one where the potential binds them by over 34 kJ/mol, in one whole spin. That functional also gave the harmonic vibrations (by finite differences), the dipoles, the Mayer bond orders and the Hirshfeld charges, whose free atoms are spherical, spin-restricted Hartree–Fock ones.", "energies": "Single points on those structures in def2-TZVPD, with no counterpoise correction. ωB97M-V is the main method, and each molecule has the spin that is lowest in it. Open shells are unrestricted, and so is a singlet saddle, pair's complex or molecule with a partly filled d shell, where ωB97X-D3(BJ) finds that lower. Those states were tested for stability only in that functional, from which the others start. The d⁰ molecules of Cr, Ru and Os were tested too, unless a doubt says otherwise, but are taken as open shells only where all four functionals prefer that by 8 kJ/mol or more, since exact exchange favours it. Other singlet molecules are restricted and untested. r²SCAN has no exact exchange, and usually puts barriers too low. Spin–orbit coupling is left out, but for the levels of free O, OH and halogen atoms, which are from separate first-order PBE0 runs in our DFT code.", "CCSD(T)": "On restricted Hartree–Fock orbitals with a frozen core, in def2-TZVPP, plus MP2's change on going to def2-QZVPP. It isn't extrapolated to a complete basis. Transition metals' outer s and p shells, and the d shells of Ga to Br and In to I, are correlated in these valence bases with no counterpoise correction, which overbinds their saddles and complexes (by up to 26 kJ/mol, or 39%, in a few tests in MP2).", "thermal_terms": "Ideal gases at 1 bar, of rigid rotors with unscaled harmonic vibrations, each in one conformer. The entropy of modes under about 100 cm⁻¹ is damped by Grimme's formula. All the methods share these terms.", "rates": "Transition-state theory from the free reactants over each saddle, with Eckart's tunnelling. That is in series with their meeting, as hard spheres 5 Å across, and with the products' parting, by detailed balance with such a meeting (or for a single product, with its falling apart at kT/h). They're forward rates, in the limit of high pressure, with any complex in a steady state. An error of 10 kJ/mol changes one eightfold at 300 °C. The shared entropies' error can be tenfold too, and isn't in the spread."}, "known_errors": ["Against measurements on small molecules, ωB97M-V missed three of our five marks. Its reaction enthalpies are off by 7 kJ/mol on average (8%) in 27 cases with no transition metal, which passed, and by 20 (24%) in 14 with one, which missed. Its 16 rates of abstraction are off threefold on average, which passed. Its 12 other rates are off twentyfold, and their changes between like cases by 106%, which missed. The worst are its only two of transition metals: Ti(NMe2)4 with NH3 is ten million times too slow, for no known reason, and Fe(CO)4 with H2, which changes spin, 20,000 times too fast. Its 20 activation energies are off by 7 kJ/mol (42%), which missed. In that order CCSD(T), which lacks that Ti case, is off by 6%, 16%, elevenfold, eightfold and 21%. Four more cases have no calculated rate. Nearly all the rates are of silanes and germanes, and none is of Mo, W, Ru, Rh or Ir, nor of an exchange between centres, a silylation, an addition to an oxo or a transfer of O.", "In 47 random cases with a rate, most of them small, a separate search from other random starts gave one over ten times higher in 1 (2%), by 300,000 times, and over ten times lower in 2.", "DFT refines only the potential's lowest saddle for a stage, unless that fails. "], "molecules": {"YCl3": {"spin": "singlet", "reacting_bonds": ["Y–Cl 2.43 Å, order 1.02"], "charges_e": ["Y +0.87"], "dipole_D": 0.06, "symmetry_number": 6}, "SiH3N(CH3)2": {"spin": "singlet", "reacting_bonds": ["Si–N 1.72 Å, order 1.11"], "charges_e": ["Si +0.34"], "dipole_D": 1.06, "symmetry_number": 1}, "Y(N(CH3)2)Cl2": {"spin": "singlet", "reacting_bonds": ["Y–N 2.09 Å, order 1.00"], "charges_e": ["Y +0.85"], "dipole_D": 3.07, "symmetry_number": 2}, "SiH3Cl": {"spin": "singlet", "reacting_bonds": ["Si–Cl 2.05 Å, order 1.13"], "charges_e": ["Si +0.34"], "dipole_D": 1.34, "symmetry_number": 3}}, "reaction_enthalpy_at_298_K_kJ_mol": {"ωB97M-V": 68.0, "PW6B95-D3(BJ)": 64.1, "PBE0-D3(BJ)": 62.4, "r²SCAN-D4": 63.3, "CCSD(T)": 64.5, "range": "5.6 kJ/mol, 9% of their mean size", "signs": "agree"}, "of_which_zero_point_kJ_mol": -2.4, "reaction_entropy_at_298_K_J_mol_K": -6.4, "ωB97M-V_reaction_free_energy_at_1_bar_kJ_mol": {"100 °C": 70.7, "200 °C": 71.9, "300 °C": 73.1, "400 °C": 74.3}, "paths": [{"whole_spin": "singlet", "tries": 64, "path": "The lowest found. A lower one may exist.", "stages": [{"no_barrier": "On the potential the free products can fall together into the reactants' complex with no barrier. ωB97X-D3(BJ) single points at 22 places on that approach, from +2 to -246 kJ/mol over those molecules in their lowest spins, show none over 4 kJ/mol, though one between two of them wouldn't show, and that functional and basis tend to bind more than ωB97M-V does."}], "lowest_complexes_found": [{"what": "the reactants' complex", "enthalpy_over_the_free_reactants_at_298_K_kJ_mol": {"ωB97M-V": -142.0, "PW6B95-D3(BJ)": -139.2, "PBE0-D3(BJ)": -139.6, "r²SCAN-D4": -137.5, "range": "4.5 kJ/mol, 3% of their mean size", "signs": "agree"}, "entropy_at_298_K_J_mol_K": -167.2, "parting": ["Y–Cl 2.47 Å, order 0.94", "Si–N 1.79 Å, order 0.85"], "forming": ["Y–N 2.38 Å, order 0.38", "Si–Cl 3.57 Å, order 0.03"], "charge_on_the_first_reactants_atoms_e": -0.32}]}], "rates": {"no_saddle": "The methods enter only by the reaction's free energy, so their agreement says nothing of the rate's error.", "°C": [100, 200, 300, 400], "log10_rate_constant_cm3_per_molecule_and_s": {"ωB97M-V": [-19.4, -17.4, -16.1, -15.1], "PW6B95-D3(BJ)": [-18.9, -17.0, -15.7, -14.8], "PBE0-D3(BJ)": [-18.6, -16.8, -15.6, -14.7], "r²SCAN-D4": [-18.7, -16.9, -15.6, -14.8], "CCSD(T)": [-18.9, -17.0, -15.8, -14.9], "range": [0.8, 0.6, 0.5, 0.4]}, "ωB97M-V_log10_chance_per_collision": [-9.9, -7.9, -6.6, -5.8], "ωB97M-V_limited_at_300_°C_by": "the products' parting, so this is only a ceiling, and the need to line up can make the real rate far lower"}, "doubts": ["Some of these results are doubtful; see the notes after them."], "notes_on_the_results": {"doubts": ["At 100 °C and 1 bar a complex's free energy in ωB97M-V is 79 kJ/mol under both the free reactants' and the products'. So once collisions have cooled it the pair can be held there, and the products may come far more slowly than this rate, which counts only free reactants."]}, "run_times": ["search over shapes, conformers and spins, with the learned potential OrbMol-v2, 4 runs (4 to 13 atoms): 12 to 36 s each on 4 vCPUs (AMD EPYC).", "ωB97X-D3(BJ) relaxations and vibrations, and single points in four functionals, in PySCF, 2 runs (4 to 12 atoms): 78 to 348 s each on 8 vCPUs (AMD EPYC).", "ωB97X-D3(BJ) relaxations and vibrations, and single points in four functionals, in PySCF, 2 runs (5 to 13 atoms): 37 to 245 s each on 4 vCPUs (AMD EPYC).", "search for a reaction's path, with the learned potential OrbMol-v2 (17 atoms): 442 s on 16 vCPUs (AMD EPYC).", "ωB97X-D3(BJ) single points along a path, in PySCF (17 atoms): 465 s on 8 vCPUs (AMD EPYC).", "ωB97X-D3(BJ) relaxation of a complex, its vibrations, and single points in four functionals, in PySCF (17 atoms): 2,729 s on 8 vCPUs (Intel Xeon).", "CCSD(T) in a triple-zeta basis, and MP2 in that and a quadruple-zeta one, in PySCF, 2 runs (4 to 13 atoms): 117 to 349 s each on 8 vCPUs (AMD EPYC).", "CCSD(T) in a triple-zeta basis, and MP2 in that and a quadruple-zeta one, in PySCF (12 atoms): 1,360 s on 16 vCPUs (AMD EPYC).", "CCSD(T) in a triple-zeta basis, and MP2 in that and a quadruple-zeta one, in PySCF (5 atoms): 24 s on 4 vCPUs (AMD EPYC)."]}